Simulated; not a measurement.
{"formula": "Sr11InP9", "space_group": "Iba2", "property": "band gap", "method": {"name": "HSE06, without phonons or spin–orbit coupling, but for the values that name the coupling", "program": "dft", "known_error": "In our tests on 150 semiconductors to which it gave 1 to 4 eV, HSE06 missed the measured gap by 0.3 eV on average, and was up to about 1 eV too narrow in ionic ones."}, "notes": ["Coordinates of k are in the reciprocal axes of the conventional cell."], "values": {"band_gap_eV": 2.02, "gap_type": "indirect, but nearly direct", "valence_top_at": "Γ", "conduction_bottom_at": "zone-boundary point k = (0.5, 0.5, 0)", "least_direct_gap_eV": 2.03, "least_direct_gap_at": "Γ", "band_gap_with_spin_orbit_eV": 2.02}, "structure": {"cell": {"a": 11.481, "b": 12.326, "c": 16.079}, "sites": [["Sr", "4a", 0, 0, 0], ["Sr", "8c", 0.0797, 0.2784, 0.0244], ["Sr", "8c", 0.0936, 0.2749, 0.3375], ["Sr", "8c", 0.1541, 0.182, 0.6789], ["Sr", "8c", 0.1829, 0.4474, 0.5523], ["Sr", "8c", 0.1863, 0.4461, 0.812], ["In", "4a", 0, 0, 0.283], ["P", "4b", 0, 0.5, 0.4302], ["P", "8c", 0.0281, 0.412, 0.1834], ["P", "8c", 0.1279, 0.1168, 0.1789], ["P", "8c", 0.1403, 0.1344, 0.8653], ["P", "8c", 0.1721, 0.1785, 0.499]], "relaxed_in": "r²SCAN+rVV10", "starting_structure": "a guess, made by putting other elements into another crystal's structure, and relaxing or resizing it with learned potentials"}, "ground_state": {"method": "r²SCAN+rVV10", "program": "dft", "energy_above_hull_meV_per_atom": 0, "band_gap_eV": 1.63, "magnetic_order": "none"}, "notes_on_the_results": {"notes": ["Spin–orbit coupling doesn't change the gap in r²SCAN on this structure, and so is taken not to change HSE06's."]}, "run_times": {"this_property": ["HSE06 single point with band energies (42 atoms, 4 k-points, bands at 4 k-points): 43 s on 32 vCPUs (AMD EPYC).", "r²SCAN single point (42 atoms, 2×2×2 k-mesh): 29 s on 4 vCPUs (AMD EPYC).", "r²SCAN single point (42 atoms, 45 k-points): 25 s on 16 vCPUs (AMD EPYC).", "r²SCAN single point with band energies, 2 runs (42 atoms, 2×2×2 k-mesh): 32 s (bands at 23 k-points) and 32 s (bands at 19 k-points) on 16 vCPUs (AMD EPYC).", "r²SCAN+SOC single point with band energies (42 atoms, 2×2×2 k-mesh, with a search for the band edges over many further k-points): 5.5 min on 16 vCPUs (AMD EPYC).", "Together these used 2.3 vCPU-hours.", "Of these, the runs added for a study of the band edges with spin–orbit coupling (methods run: r²SCAN, r²SCAN+SOC) used 1.9 vCPU-hours.", "A calculation may also rest on runs that weren't added for it."]}}